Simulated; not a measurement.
{"formula": "Ru2Al9", "space_group": "P2_1/c", "property": "plasma frequency and Fermi velocity", "method": {"name": "r²SCAN", "program": "The DFT code and BoltzTraP2 26.3.1", "known_error": "In our tests on 28 metals, its plasma frequencies missed the measured ones by 13% in the median and were mostly too high, most of all in the magnets Fe and FeSn, at 1.7 and 2.6 times the measured."}, "notes": ["BoltzTraP2 interpolated the bands from 3364 irreducible k-points. The sums over the Fermi surface are at 300 K, without spin–orbit coupling. The plasma frequency is Drude's, unscreened. All electrons are taken to have one mean free path λ, which isn't calculated. Correlations that make electrons heavier are left out."], "structure": {"cell": {"a": 6.313, "b": 6.485, "c": 8.745, "beta": 95.98}, "sites": [["Ru", "4e", 0.2626, 0.1229, 0.8323], ["Al", "2a", 0, 0, 0], ["Al", "4e", 0.0912, 0.7013, 0.2219], ["Al", "4e", 0.227, 0.1142, 0.5425], ["Al", "4e", 0.3868, 0.6903, 0.4953], ["Al", "4e", 0.407, 0.0317, 0.2684]], "relaxed_in": "r²SCAN", "starting_structure": "a guess, made by putting other elements into another crystal's structure, and relaxing or resizing it with learned potentials"}, "values": {"plasma_frequency_eV": 3.32, "rms_fermi_velocity_1e5_m_per_s": 4.23, "resistivity_times_mean_free_path_1e-16_ohm_m2": 20.2, "lowest_plasma_frequency_eV": 2.58, "highest_plasma_frequency_eV": 3.96, "resistivity_times_mean_free_path_along_best_axis_1e-16_ohm_m2": 15.1, "resistivity_times_mean_free_path_along_worst_axis_1e-16_ohm_m2": 31.5}, "ground_state": {"method": "r²SCAN", "program": "dft", "energy_above_hull_meV_per_atom": 60, "magnetic_order": "none"}, "notes_on_the_results": {"notes": ["The plasma frequency is 3.96 eV at 16° from the normal to the bc plane, 3.28 along b and 2.58 at 16° from c, with a root mean square of 3.32. On their own k-mesh, these sums have 0.38 states per eV and atom at the Fermi level.", "The resistivity times λ is 15.1 × 10⁻¹⁶ Ω m² at 17° from the normal to the bc plane, 19.9 along b and 31.5 at 17° from c, with a harmonic mean of 20.2."]}, "run_times": {"this_property": ["r²SCAN single point with band energies, 12 runs (22 atoms, 120 k-points): from 12 s (bands at 66 k-points) to 48 s (bands at 1,121 k-points) on 16 vCPUs (AMD EPYC), summing to 6.2 min.", "BoltzTraP2, band interpolation and Boltzmann transport, 4 runs (22 atoms, 8 bands): from 3 s (66 irreducible k-points) to 13 s (1,235 irreducible k-points) on 4 vCPUs (AMD EPYC), summing to 25 s.", "BoltzTraP2, band interpolation and Boltzmann transport (22 atoms, 8 bands, 3,364 irreducible k-points): 83 s on 32 vCPUs (AMD EPYC).", "Together these used 2.4 vCPU-hours."]}}